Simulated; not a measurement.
{"series": "Pairs of Ca on a site of La with a defect on a site of Al in rhombohedral LaAlO3, at the charge 0", "what_changes": "the partner", "about": "These values are gathered from the members' own records, and the series may have further members that aren't given here. A pair of members is compared in the methods that have both. The methods disagree on it if two put it in opposite orders, each by more than any stated margin, and it's otherwise too close to tell if one is within that margin. Signs are counted likewise. A percentage is null where the mean size is within the margin. Agreement between methods doesn't show that they're right.", "quantities": [{"quantity": "the relaxation volume, in Å³", "methods_and_checks": ["Plane-wave PAW DFT, from supercells' stresses, with each method on its own lattice. Against measurements, and as a share of their mean size, HSE06 missed the volumes of 12 dopants in Si, Ge, GaAs and diamond by 20% on average, the pressure shifts of 16 levels in Si, Ge, GaAs and InP by 19%, and the traceless dipoles of 6 defects in Si and diamond by 26%, with every clear sign right. Most of those levels' shifts are largely the band's own. No other host was checked, and so no oxide or nitride."], "members": [{"member": "Hf on a site of Al", "note": "This volume probably depends on the supercell.", "HSE06": 13.0, "DD-r²SCAN": 12.9, "r²SCAN": 12.5, "HSEsol": 12.7}, {"member": "Mg on a site of Al", "HSE06": 8.0, "DD-r²SCAN": 7.6, "r²SCAN": 7.5}], "agreement": {"margin": 0.7, "all methods": {"on_each_member's_sign": {"agree": 2, "disagree": 0}, "on_each_pair's_order": {"agree": 1, "disagree": 0}}, "DD-r²SCAN against HSE06": {"on_each_member's_sign": {"agree": 2, "disagree": 0}, "on_each_pair's_order": {"agree": 1, "disagree": 0}, "mean_difference": -0.25, "mean_absolute_difference_as_percent_of_the_mean_size": 2.4, "mean_absolute_difference_in_changes_between_members_as_percent_of_their_mean_size": 6.0}, "r²SCAN against HSE06": {"on_each_member's_sign": {"agree": 2, "disagree": 0}, "on_each_pair's_order": {"agree": 1, "disagree": 0}, "mean_difference": -0.5, "mean_absolute_difference_as_percent_of_the_mean_size": 4.8, "mean_absolute_difference_in_changes_between_members_as_percent_of_their_mean_size": 0.0}}}]}